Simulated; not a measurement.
{"property": "how strain changes a point defect's energies", "host": "silicon", "formula": "Si", "defect": "Sb on a site of Si paired with Se on a site of Si", "symbol": "Sb_Si–Se_Si", "method": "Plane-wave PAW DFT, in a supercell of 256 sites with one k-point away from Γ, Gaussian smearing of 0.01 eV and no symmetry, at 0 K and without vibrations, dispersion or spin–orbit coupling. Each charge starts from its own lowest site, structure and spin, which a search of many sites, rebonded shapes and random moves had found in r²SCAN and HSE06, without strain and with an older build. Other low shapes or spins were tried again here, and any that came lower was taken. HSE06 relaxed the atoms to 0.005 eV/Å without strain, and to 0.01 at each strain of the series. DD-r²SCAN and r²SCAN each moved the atoms again, without strain. Each method has its own lattice and elastic constants, and its cutoff's middle is 390 eV in HSE06, 450 eV in DD-r²SCAN and 450 eV in r²SCAN. DD-r²SCAN is a dielectric-dependent global hybrid on r²SCAN, whose 8.5% of exact exchange is the inverse of r²SCAN's optical permittivity. G₀W₀ gives only the slope of the host's gap, on r²SCAN's orbitals and lattice and among 6×6×6 k-points, and warned that its gap or screening isn't converged. Each relaxed cell was searched for lower electronic states, with an open shell's net spin held. A strained one starts from the unstrained structure and magnetic order, so another form may come lower under strain. Dipoles come from the stress less the perfect supercell's, averaged over the defect's own symmetry. Charged formation energies have Kumagai and Oba's correction, with r²SCAN's static permittivity and its slope in the strain. Their dipoles take the band edge's own slope, in place of the program's estimated offset.", "known_error": "Against measurements, and as a share of their mean size, HSE06 missed the volumes of 12 dopants in Si, Ge, GaAs and diamond by 20% on average, the pressure shifts of 16 levels in Si, Ge, GaAs and InP by 19%, and the traceless dipoles of 6 defects in Si and diamond by 26%, with every clear sign right. Most of those levels' shifts are largely the band's own. No other host was checked, and so no oxide or nitride.", "definitions": "Strain and stress are positive in tension. The conventional cell's a lies along x and its b in the plane of x and y, and tensors are listed as xx, yy, zz, yz, xz and xy. The elastic dipole is minus the formation energy's slope in the strain, with the atoms' chemical potentials fixed. The relaxation volume is that energy's slope in the pressure, where 1 Å³ is 6.24 meV/GPa. It's the crystal's change of volume at a fixed number of sites. An atom's listed neighbours are only its nearest, and may leave out bonds that are over about a tenth longer. A charged defect's values depend on where its electrons go, and have the Fermi level tied to the valence band's top unless they name the conduction band. Where a strain splits either edge, dipoles and slopes take its mean, while the series takes the highest valence state and the lowest conduction one. Under biaxial strain the crystal is a film on the named plane with a free face, and under uniaxial stress a bar along the named direction with free sides, both by linear elasticity. Slopes are for the printed orientation under each equivalent plane or direction. The series takes at each sign the one that lowers the energy most, as if the defect could turn. Each charge is oriented and turned by itself, so the difference of two charges' printed slopes needn't be a level's.", "notes": ["At the charge +2: In the search this pair lay above its separated parts at every Fermi level, so it isn't bound, and would last only while they can't move."], "host_crystal": {"space_group": "Fd-3m", "a_b_c_Å": {"HSE06": [5.439, 5.439, 5.439], "DD-r²SCAN": [5.438, 5.438, 5.438], "r²SCAN": [5.444, 5.444, 5.444]}, "volume_per_atom_Å3": {"HSE06": 20.11, "DD-r²SCAN": 20.1, "r²SCAN": 20.17}, "bulk_modulus_GPa": {"HSE06": 98, "DD-r²SCAN": 99, "r²SCAN": 97}, "elastic_constants_in_HSE06_GPa": {"C11": 169, "C12": 63, "C44": 81}, "band_gap_eV": {"HSE06": 1.14, "DD-r²SCAN": 1.13, "r²SCAN": 0.77}, "gap_under_pressure_meV_per_GPa": {"HSE06": -17.8, "DD-r²SCAN": -17.0, "r²SCAN": -17.7, "G₀W₀": -15.4}, "dipole_to_add_per_unit_charge_for_the_conduction_band_in_HSE06_eV": [-1.7, -1.7, -1.7, 0.0, 0.0, 0.0]}, "states": [{"charge": 2, "net_spin_μB": 1, "structure_in_HSE06": {"point_group_within_0.04_Å": "3m", "in_words": "One Se has 3 Si at 2.43 Å, and lies 0.30 Å from a site of Si, which in the perfect crystal has 4 neighbours at a mean 2.35 Å. One Sb has 3 Si at 2.52 Å and 1 Se at 2.97 Å, and lies 0.31 Å from a site of Si, which in the perfect crystal has 4 neighbours at a mean 2.35 Å. The largest moments, in μB, are 0.40 on Sb and 0.14 on Se.", "nearest_atoms_Å": ["Sb -0.86 0.86 0.86", "Se 0.86 -0.86 -0.86", "Si -0.71 -2.17 -2.17", "Si 2.17 -2.17 0.71", "Si 2.17 0.71 -2.17", "Si 0.81 2.20 2.20", "Si -2.20 2.20 -0.81", "Si -2.20 -0.81 2.20"]}, "Bader_charges_and_volumes_in_HSE06": "Se -1.06 e and 28.8 Å³; Sb -0.39 e and 31.3 Å³", "elastic_dipole_eV": {"HSE06": [11.0, 11.0, 11.0, 2.4, -2.4, -2.4], "DD-r²SCAN": [11.3, 11.3, 11.3, 2.4, -2.4, -2.4], "r²SCAN": [11.2, 11.2, 11.2, 2.3, -2.3, -2.3]}, "relaxation_volume_Å3": {"HSE06": 18.0, "DD-r²SCAN": 18.3, "r²SCAN": 18.6}, "relaxation_volume_with_the_Fermi_level_at_the_conduction_band_Å3": {"HSE06": 12.3, "DD-r²SCAN": 12.9, "r²SCAN": 13.0}, "slopes_of_the_formation_energy": {"meV_per_%_of_biaxial_strain": {"(0 0 1), (0 1 0), (1 0 0)": {"HSE06": -139, "DD-r²SCAN": -143, "r²SCAN": -142}}, "meV_per_%_of_strain_under_uniaxial_stress": {"[1 1 0], [1 0 1], [0 1 -1]": {"HSE06": -39, "DD-r²SCAN": -41, "r²SCAN": -42}, "[1 -1 0], [1 0 -1], [0 1 1]": {"HSE06": -90, "DD-r²SCAN": -93, "r²SCAN": -92}}}}, {"charge": 1, "net_spin_μB": 0, "structure_in_HSE06": {"point_group_within_0.04_Å": "3m", "in_words": "One Se lies between the sites, with 3 Si at 2.40 Å. One Sb has 3 Si at 2.54 Å, and lies 0.16 Å from a site of Si, which in the perfect crystal has 4 neighbours at a mean 2.35 Å. A site of Si, which in the perfect crystal has 4 neighbours at a mean 2.35 Å, is empty, with 1 Sb at 2.20 Å and 3 Si at 2.55 Å from its middle.", "nearest_atoms_Å": ["Sb -1.06 1.06 1.06", "Se 0.85 -0.85 -0.85", "Si -1.22 -1.70 -1.70", "Si 1.70 1.22 -1.70", "Si 1.70 -1.70 1.22", "Si 0.23 2.61 2.61", "Si -2.61 2.61 -0.23", "Si -2.61 -0.23 2.61"]}, "Bader_charges_and_volumes_in_HSE06": "Se -1.12 e and 26.6 Å³; Sb -0.23 e and 31.9 Å³", "elastic_dipole_eV": {"HSE06": [9.5, 9.5, 9.5, 3.4, -3.4, -3.4], "DD-r²SCAN": [10.0, 10.0, 10.0, 3.6, -3.6, -3.6], "r²SCAN": [9.9, 9.9, 9.9, 3.5, -3.5, -3.5]}, "relaxation_volume_Å3": {"HSE06": 15.5, "DD-r²SCAN": 16.1, "r²SCAN": 16.4}, "relaxation_volume_with_the_Fermi_level_at_the_conduction_band_Å3": {"HSE06": 12.7, "DD-r²SCAN": 13.4, "r²SCAN": 13.6}, "slopes_of_the_formation_energy": {"meV_per_%_of_biaxial_strain": {"(0 0 1), (0 1 0), (1 0 0)": {"HSE06": -119, "DD-r²SCAN": -126, "r²SCAN": -126}}, "meV_per_%_of_strain_under_uniaxial_stress": {"[1 1 0], [1 0 1], [0 1 -1]": {"HSE06": -19, "DD-r²SCAN": -21, "r²SCAN": -22}, "[1 -1 0], [1 0 -1], [0 1 1]": {"HSE06": -93, "DD-r²SCAN": -98, "r²SCAN": -96}}}}, {"charge": 0, "net_spin_μB": 1, "structure_in_HSE06": {"point_group_within_0.04_Å": "3m", "in_words": "One Sb has 3 Si at 2.54 Å, and lies on a site of Si, which in the perfect crystal has 4 neighbours at a mean 2.35 Å. One Se has 3 Si at 2.42 to 2.43 Å, and lies 1.01 Å from a site of Si, which in the perfect crystal has 4 neighbours at a mean 2.35 Å. The largest moments, in μB, are 0.10 on Si, 0.10 on Si and 0.10 on Si.", "nearest_atoms_Å": ["Se 0.93 0.93 -0.93", "Sb -0.93 -0.93 0.93", "Si 1.86 1.86 1.11", "Si 1.86 -1.11 -1.86", "Si -1.11 1.86 -1.86", "Si 0.37 -2.47 2.47", "Si -2.47 0.38 2.47", "Si -2.47 -2.47 -0.37"]}, "Bader_charges_and_volumes_in_HSE06": "Sb -0.20 e and 31.5 Å³; Se -1.03 e and 26.6 Å³", "elastic_dipole_eV": {"HSE06": [8.9, 8.9, 8.9, -2.5, -2.5, 2.5], "DD-r²SCAN": [9.4, 9.4, 9.4, -2.6, -2.6, 2.6], "r²SCAN": [9.2, 9.2, 9.2, -2.6, -2.6, 2.6]}, "relaxation_volume_Å3": {"HSE06": 14.5, "DD-r²SCAN": 15.2, "r²SCAN": 15.3}, "slopes_of_the_formation_energy": {"meV_per_%_of_biaxial_strain": {"(0 0 1), (0 1 0), (1 0 0)": {"HSE06": -111, "DD-r²SCAN": -119, "r²SCAN": -117}}, "meV_per_%_of_strain_under_uniaxial_stress": {"[1 1 0], [1 0 -1], [0 1 -1]": {"HSE06": -79, "DD-r²SCAN": -84, "r²SCAN": -82}, "[1 -1 0], [0 1 1], [1 0 1]": {"HSE06": -25, "DD-r²SCAN": -28, "r²SCAN": -28}}}}], "levels": [{"transition": "(+2/+1)", "notes": ["In r²SCAN it lies outside the gap."], "above_the_valence_band_eV": {"HSE06": 0.01, "DD-r²SCAN": 0.02, "r²SCAN": -0.15}, "growth_of_its_distance_from_the_valence_band_meV_per_GPa": {"HSE06": -16, "DD-r²SCAN": -13, "r²SCAN": -14}, "growth_of_its_distance_from_the_conduction_band_meV_per_GPa": {"HSE06": -2, "DD-r²SCAN": -4, "r²SCAN": -4}}, {"transition": "(+1/0)", "above_the_valence_band_eV": {"HSE06": 1.02, "DD-r²SCAN": 0.92, "r²SCAN": 0.67}, "growth_of_its_distance_from_the_valence_band_meV_per_GPa": {"HSE06": -6, "DD-r²SCAN": -6, "r²SCAN": -7}, "growth_of_its_distance_from_the_conduction_band_meV_per_GPa": {"HSE06": -11, "DD-r²SCAN": -11, "r²SCAN": -11}}], "agreement_of_the_methods": "Each of the defect's volumes and slopes has 3 methods. Of the 18 that aren't close to zero, they agree on every sign, and their range is a median 6% of the largest size. They agree on the order of the charges' volumes.", "series_in_HSE06": {"hydrostatic_pressure": {"volume_change_%": [-1.5, 0.0, 1.5], "pressure_GPa": [1.52, 0.0, -1.42], "band_gap_eV": [1.109, 1.136, 1.162], "charge_+2": {"change_in_formation_energy_meV": [168, 0, -165], "the_same_at_the_conduction_band_meV": [114, 0, -113], "mean_distance_from_Se_to_its_3_nearest_Si_Å": [2.42, 2.432, 2.445], "mean_distance_from_Sb_to_its_3_nearest_Si_Å": [2.512, 2.523, 2.533]}, "charge_+1": {"change_in_formation_energy_meV": [143, 0, -142], "the_same_at_the_conduction_band_meV": [116, 0, -116], "mean_distance_from_Se_to_its_3_nearest_Si_Å": [2.384, 2.395, 2.405], "mean_distance_from_Sb_to_its_3_nearest_Si_Å": [2.536, 2.545, 2.554]}, "charge_0": {"change_in_formation_energy_meV": [132, 0, -133], "mean_distance_from_Sb_to_its_3_nearest_Si_Å": [2.534, 2.544, 2.553], "mean_distance_from_Se_to_its_3_nearest_Si_Å": [2.412, 2.425, 2.438]}, "(+2/+1)_above_the_valence_band_eV": [-0.016, 0.009, 0.031], "notes": ["At -1.5%, (+2/+1) lies in the valence band, so the charge +2 isn't stable in the gap there, though the supercell holds it."], "(+1/0)_above_the_valence_band_eV": [1.008, 1.019, 1.028]}, "biaxial_strain_on_(0 0 1)_unless_another_is_named": {"strain_%": [-2.0, -1.0, 0.0, 1.0, 2.0], "stress_GPa": [-3.92, -1.9, 0.0, 1.8, 3.49], "volume_change_per_unit_strain": 1.26, "band_gap_eV": [0.89, 1.015, 1.136, 0.965, 0.799], "rise_of_the_valence_top_beyond_its_mean_slope_meV": [97, 46, 0, 86, 169], "what_spin–orbit_coupling_would_add_to_that_rise_meV": [0, 0, 0, -14, -16], "charge_+2": {"change_in_formation_energy_meV": [446, 225, 0, 26, 35], "the_same_at_the_conduction_band_meV": [-46, -17, 0, -316, -639], "mean_distance_from_Se_to_its_3_nearest_Si_Å": [2.413, 2.422, 2.432, 2.443, 2.454], "mean_distance_from_Sb_to_its_3_nearest_Si_Å": [2.506, 2.514, 2.523, 2.531, 2.541]}, "charge_+1": {"change_in_formation_energy_meV": [307, 159, 0, -40, -96], "the_same_at_the_conduction_band_meV": [61, 38, 0, -211, -433], "mean_distance_from_Se_to_its_3_nearest_Si_Å": [2.377, 2.386, 2.395, 2.404, 2.413], "mean_distance_from_Sb_to_its_3_nearest_Si_Å": [2.53, 2.538, 2.545, 2.553, 2.561]}, "charge_0": {"change_in_formation_energy_meV": [146, 90, 0, -134, -305], "mean_distance_from_Sb_to_its_3_nearest_Si_Å": [2.53, 2.536, 2.544, 2.551, 2.56], "mean_distance_from_Se_to_its_3_nearest_Si_Å": [2.402, 2.413, 2.425, 2.433, 2.438]}, "(+2/+1)_above_the_valence_band_eV": [-0.13, -0.057, 0.009, -0.058, -0.122], "notes": ["At -2%, -1%, +1% and +2%, (+2/+1) lies in the valence band, so the charge +2 isn't stable in the gap there, though the supercell holds it.", "At +2%, (+1/0) lies in the conduction band, so the charge 0 isn't stable in the gap there, though the supercell holds it."], "(+1/0)_above_the_valence_band_eV": [0.858, 0.95, 1.019, 0.925, 0.81]}, "uniaxial_stress_along_[1 1 0]_unless_another_is_named": {"strain_%": [-1.0, 0.0, 1.0], "stress_GPa": [-1.76, 0.0, 1.7], "volume_change_per_unit_strain": 0.59, "band_gap_eV": [1.027, 1.136, 1.048], "rise_of_the_valence_top_beyond_its_mean_slope_meV": [74, 0, 40], "what_spin–orbit_coupling_would_add_to_that_rise_meV": [-13, 0, -5], "charge_+2": {"direction": ["[1 1 0]", null, "[1 -1 0]"], "change_in_formation_energy_meV": [186, 0, -17], "the_same_at_the_conduction_band_meV": [-32, 0, -193], "mean_distance_from_Se_to_its_3_nearest_Si_Å": [2.425, 2.432, 2.434], "mean_distance_from_Sb_to_its_3_nearest_Si_Å": [2.517, 2.523, 2.525]}, "charge_+1": {"direction": ["[1 1 0]", null, "[1 -1 0]"], "change_in_formation_energy_meV": [90, 0, -58], "the_same_at_the_conduction_band_meV": [-19, 0, -146], "mean_distance_from_Se_to_its_3_nearest_Si_Å": [2.388, 2.395, 2.396], "mean_distance_from_Sb_to_its_3_nearest_Si_Å": [2.54, 2.545, 2.547]}, "charge_0": {"direction": ["[1 -1 0]", null, "[1 1 0]"], "change_in_formation_energy_meV": [13, 0, -86], "mean_distance_from_Sb_to_its_3_nearest_Si_Å": [2.539, 2.544, 2.546], "mean_distance_from_Se_to_its_3_nearest_Si_Å": [2.417, 2.425, 2.427]}, "(+2/+1)_above_the_valence_band_eV": [-0.087, 0.009, -0.032], "notes": ["At -1% and +1%, (+2/+1) lies in the valence band, so the charge +2 isn't stable in the gap there, though the supercell holds it."], "(+1/0)_above_the_valence_band_eV": [0.942, 1.019, 0.99]}}, "run_times": ["r²SCAN relaxation and search for lower states of the perfect supercell, in the DFT code (256 atoms): 158 s on 16 vCPUs (AMD EPYC).", "r²SCAN relaxation, in the DFT code, 2 runs (256 atoms): 278 to 656 s each on 8 vCPUs (AMD EPYC 9755).", "HSE06 relaxation and search for lower states of the perfect supercell, in the DFT code (256 atoms): 30 s on one H200.", "HSE06 relaxation and search for lower states, in the DFT code, 3 runs (256 atoms): 38 to 64 s each on one H100.", "HSE06 relaxations and searches for lower states under strain of the perfect supercell, in the DFT code, 2 runs (256 atoms): 59 to 105 s each on one H100.", "HSE06 relaxations and searches for lower states under strain of the perfect supercell, in the DFT code, 2 runs (256 atoms): 61 to 65 s each on one H200.", "HSE06 relaxations and searches for lower states under strain, in the DFT code, 3 runs (256 atoms): 265 to 294 s each on one H100.", "DD-r²SCAN relaxation and search for lower states of the perfect supercell, in the DFT code (256 atoms): 47 s on one H200.", "DD-r²SCAN relaxation and search for lower states, in the DFT code, 3 runs (256 atoms): 52 to 70 s each on one H100.", "r²SCAN relaxation and search for lower states, in the DFT code, 3 runs (256 atoms): 317 to 611 s each on 16 vCPUs (AMD EPYC 9755, Intel Xeon 6975P-C)."]}